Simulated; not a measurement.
{"material": "R-3c Al₂O₃(0001) on P-3m1 SrZn₂As₂(0001)", "family": "junctions of semiconductors and insulators", "design": {"substrate": "SrZn2As2", "film": "Al2O3", "fit": 1}, "method": "One abrupt interface between two stoichiometric slabs in vacuum, at 0 K, with the film strained to the substrate. Indices are on the axes of each space group's standard setting. Each crystal was relaxed beforehand in r²SCAN+rVV10 in VASP. The learned potential PET-MAD ranked its faces and endings, and with D3 chose the arrangement, and but for magnetic metals and some other magnets set the film's thinning and inner displacements and each slab's far face, which DFT holds as they are. r²SCAN+rVV10 in our DFT code (PAW, 480 eV, dipole correction) relaxed up to 6 Å on each side of the interface, and the same atoms of each slab alone, for up to three pairs of endings. The values are those of the pair with the highest work of separation less the cost of its two cuts, which is the potential's less what the bare slabs gain in DFT. Band edges are those of the unstrained bulk crystals in HSE06, plus any spin–orbit shift from r²SCAN in VASP, lined up by the atoms' potentials in each slab's middle, and followed to the interface along any field there.", "check_against_measurements": {"summary": "The valence offsets were compared with published measurements on 103 pairs, whatever face was measured, and the conduction offsets on 40, many of them derived from measured gaps. They were 0.91 and 0.93 eV off (root mean square). Half of the valence offsets were within 0.38 eV, but 19 missed by over 1 eV, and the worst by 3.9 eV. Sorted afterwards, those with a face that is said to be made neutral by a partly filled plane, or with a warning of a field, did no better than predicting no change, and those with a gap of over 6 eV were about 1.2 eV off. The work and the dipole are unchecked. About a fifth of the library was added after this comparison: most of its magnets, ordered alloys and semimetals, every crystal of over 24 atoms, and those with Pr, Nd or a noble gas.", "properties": {"valence offset": {"bar": "missed, with a mean error in a change of 0.92 eV, against a bar of 0.35 and 1.76 for predicting no change", "least_change_taken_as_resolved": "0.95 eV"}, "conduction offset": {"bar": "missed, with a mean error in a change of 0.70 eV, against a bar of 0.35 and 1.42 for predicting no change", "least_change_taken_as_resolved": "0.95 eV"}}}, "known_limit": "Our DFT code often warns that a k-mesh, which is shifted off Γ, lacks the crystal's symmetry. For 107 bulk crystals with that warning, the HSE06 gaps were within 0.1 eV of VASP's. Its effect on the slabs is untested.", "warnings": ["Nothing tests how far the two crystals would react in time, or whether this interface could be grown. Other faces, endings or oxygen contents can give very different values."], "substrate": {"formula": "SrZn2As2", "space_group": "P-3m1", "lattice_lengths_A": [4.202, 4.202, 7.247], "face": "(0001)", "cells_in_the_ending": 1, "outer_planes_before_relaxing": "Zn, As at 0.7 Å, Sr at 2.7 Å", "on_the_relaxed_bare_face": "each element's outermost atom lies at a depth of 0.0 Å for Zn, 0.4 Å for As and 2.5 Å for Sr", "hse06_gap_eV": 1.09, "r2scan_rvv10_gap_without_spin_orbit_coupling_eV": 0.73, "spin_orbit_coupling_included": true, "bare_ionisation_energy_eV": 4.72, "bare_electron_affinity_eV": 3.63}, "film": {"formula": "Al2O3", "space_group": "R-3c", "lattice_lengths_A": [4.749, 4.749, 12.952], "face": "(0001)", "cells_in_the_ending": 1, "outer_planes_before_relaxing": "Al, O₃ at 0.8 Å, Al at 1.7 Å, Al at 2.2 Å", "on_the_relaxed_bare_face": "each element's outermost atom lies at a depth of 0.0 Å for Al and 0.1 Å for O", "note": "The lattice lengths are the unstrained crystal's, and the bare levels the strained film's.", "hse06_gap_eV": 8.2, "r2scan_rvv10_gap_without_spin_orbit_coupling_eV": 7.18, "spin_orbit_coupling_included": false, "bare_ionisation_energy_eV": 8.03, "bare_electron_affinity_eV": -0.16}, "fit": "3 cells of Al₂O₃(0001) on 4 of SrZn₂As₂(0001), with [1-100] along [11-20], in 61.2 Å² and 200 atoms; the film is strained by +2.2% and +2.2% in the plane and −0.9% along its normal", "values": {"valence_offset_eV": -3.52, "conduction_offset_eV": 3.59, "work_of_separation_J_per_m2": 0.97, "shortest_distance_across_A": 2.05, "interface_dipole_eV": -0.2, "alignment": "straddling (type I), with the lower conduction edge in SrZn₂As₂ and the higher valence edge in SrZn₂As₂"}, "standard_errors": {}, "definitions": {"valence_offset_eV": "The film's valence edge less the substrate's.", "conduction_offset_eV": "The film's conduction edge less the substrate's.", "work_of_separation_J_per_m2": "The energy to part the interface into two relaxed slabs, with the film still strained.", "shortest_distance_across_A": "The shortest distance between an atom of the substrate and one of the film.", "interface_dipole_eV": "How far joining raises the film's levels against the substrate's, from where a common vacuum level puts them."}, "search": ["the learned potential PET-MAD, with D3's dispersion, relaxed 32 placings, and has a work of separation of 0.96 J/m² for this one", "SrZn₂As₂ ends, before relaxing and in one cell of its face, in Zn, As at 0.7 Å, Sr at 2.7 Å", "Al₂O₃ ends, before relaxing and in one cell of its face, in Al, O₃ at 0.8 Å, Al at 1.7 Å, Al at 2.2 Å"], "other_endings": [], "bonding": "shortest distance across 2.05 Å (O–Zn, the film's atom first); contacts within 1.17 times their covalent radii and 0.7 Å of both atoms' shortest: O–Zn 4.9 per nm² at 2.05 Å, Al–As 4.9 per nm² at 2.55 Å", "structure": {"cell_A": [[8.404, 0.0, 0.0], [-4.202, 7.278, 0.0], [0.0, 0.0, 57.6]], "symbols": "Zn As Sr As Zn Zn As Sr As Zn Zn As Sr As Zn Zn As Sr As Zn Zn As Sr As Zn Zn As Sr As Zn Zn As Sr As Zn Zn As Sr As Zn Zn As Sr As Zn Zn As Sr As Zn Zn As Sr As Zn Zn As Sr As Zn Zn As Sr As Zn Zn As Sr As Zn Zn As Sr As Zn Zn As Sr As Zn Al O O O Al Al O O O Al Al O O O Al Al O O O Al Al O O O Al Al O O O Al Al O O O Al Al O O O Al Al O O O Al Al O O O Al Al O O O Al Al O O O Al Al O O O Al Al O O O Al Al O O O Al Al O O O Al Al O O O Al Al O O O Al Al O O O Al Al O O O Al Al O O O Al Al O O O Al Al O O O Al Al O O O Al", "substrate_atoms": 80, "positions_from_the_learned_potential_A": [[2.1, 1.21, 6.68], [-0.0, 2.43, 7.03], [0.0, 0.0, 9.13], [2.1, 1.21, 11.1], [-0.0, 2.43, 11.82], [2.1, 1.21, 13.69], [-0.0, 2.43, 14.41], [0.0, 0.0, 16.38], [2.1, 1.21, 18.35], [-0.0, 2.43, 19.07], [2.1, 1.21, 20.94], [-0.0, 2.43, 21.66], [0.0, 0.0, 23.63], [2.1, 1.21, 25.6], [-0.0, 2.43, 26.32], [2.1, 1.21, 28.19], [-0.02, 2.41, 28.91], [4.2, 7.28, 31.0], [2.23, 1.01, 32.93], [0.87, 2.83, 33.83], [-0.0, 4.85, 6.68], [-2.1, 6.06, 7.03], [-2.1, 3.64, 9.13], [-0.0, 4.85, 11.1], [-2.1, 6.07, 11.82], [-0.0, 4.85, 13.69], [-2.1, 6.07, 14.41], [-2.1, 3.64, 16.38], [-0.0, 4.85, 18.35], [-2.1, 6.07, 19.07], [-0.0, 4.85, 20.94], [-2.1, 6.07, 21.66], [-2.1, 3.64, 23.63], [-0.0, 4.85, 25.6], [-2.1, 6.07, 26.32], [-0.0, 4.85, 28.19], [-2.11, 6.09, 28.91], [-2.12, 3.69, 30.81], [-0.0, 4.86, 32.7], [-2.2, 5.09, 33.84], [6.3, 1.21, 6.68], [4.2, 2.43, 7.03], [4.2, 0.0, 9.13], [6.3, 1.21, 11.1], [4.2, 2.43, 11.82], [6.3, 1.21, 13.69], [4.2, 2.43, 14.41], [-0.0, 7.28, 16.38], [6.3, 1.21, 18.35], [4.2, 2.43, 19.07], [6.3, 1.21, 20.94], [4.2, 2.43, 21.66], [-0.0, 7.28, 23.63], [6.3, 1.21, 25.6], [4.2, 2.43, 26.32], [6.3, 1.21, 28.19], [4.2, 2.43, 28.91], [0.05, 7.26, 30.81], [6.41, 1.42, 32.93], [4.2, 2.42, 33.11], [4.2, 4.85, 6.68], [2.1, 6.06, 7.03], [2.1, 3.64, 9.13], [4.2, 4.85, 11.1], [2.1, 6.07, 11.82], [4.2, 4.85, 13.69], [2.1, 6.07, 14.41], [2.1, 3.64, 16.38], [4.2, 4.85, 18.35], [2.1, 6.07, 19.07], [4.2, 4.85, 20.94], [2.1, 6.07, 21.66], [2.1, 3.64, 23.63], [4.2, 4.85, 25.6], [2.1, 6.07, 26.32], [4.2, 4.85, 28.19], [2.12, 6.06, 28.91], [2.06, 3.6, 30.81], [3.96, 4.84, 32.93], [1.3, 6.64, 33.85], [7.0, 2.42, 50.92], [-1.36, 4.12, 50.77], [5.51, 1.6, 50.77], [4.25, 3.96, 50.77], [5.6, 4.84, 49.93], [4.2, 7.27, 49.65], [-1.5, 5.6, 48.66], [4.29, 5.59, 48.66], [5.61, 3.34, 48.66], [7.0, 2.42, 47.79], [5.6, 4.84, 47.32], [5.72, 1.68, 46.5], [-0.12, 1.68, 46.5], [-1.4, 3.9, 46.5], [4.2, 2.42, 45.68], [7.0, 2.42, 45.17], [5.48, 3.16, 44.36], [7.12, 0.73, 44.36], [4.2, 5.79, 44.36], [5.6, 4.84, 43.54], [-0.0, 4.84, 43.04], [4.32, 4.1, 42.22], [-1.52, 4.1, 42.22], [-2.8, 6.33, 42.22], [7.0, 2.42, 41.4], [5.6, 4.84, 40.9], [-0.12, 3.16, 40.08], [5.72, 3.16, 40.08], [7.0, 0.94, 40.08], [4.2, 2.42, 39.27], [7.0, 2.42, 38.76], [-1.29, 4.11, 37.87], [5.48, 1.67, 37.95], [4.21, 3.9, 37.95], [5.58, 4.85, 37.02], [-0.0, 4.85, 36.56], [-1.45, 5.68, 35.66], [4.32, 5.66, 35.94], [5.56, 3.32, 35.81], [6.88, 2.29, 35.28], [2.8, 4.85, 50.92], [2.84, 6.54, 50.77], [1.31, 4.03, 50.77], [0.05, 6.39, 50.77], [1.4, 7.27, 49.93], [4.2, 2.42, 49.65], [6.9, 0.75, 48.66], [4.29, 0.74, 48.66], [1.41, 5.76, 48.66], [2.8, 4.84, 47.79], [1.4, 7.27, 47.32], [1.52, 4.1, 46.5], [4.08, 4.1, 46.5], [2.8, 6.33, 46.5], [-0.0, 4.84, 45.68], [2.8, 4.84, 45.17], [1.28, 5.59, 44.36], [2.92, 3.16, 44.36], [4.2, 0.94, 44.36], [1.4, 7.27, 43.54], [4.2, 7.27, 43.04], [0.12, 6.53, 42.22], [2.68, 6.53, 42.22], [5.6, 1.47, 42.22], [2.8, 4.84, 41.4], [1.4, 7.27, 40.9], [4.08, 5.59, 40.08], [1.52, 5.59, 40.08], [2.8, 3.36, 40.08], [-0.0, 4.84, 39.23], [2.8, 4.84, 38.76], [2.89, 6.52, 37.98], [1.27, 4.1, 37.87], [0.01, 6.32, 37.87], [5.61, 0.01, 37.02], [4.2, 7.27, 36.73], [6.95, 0.69, 35.94], [4.3, 0.79, 35.8], [1.44, 5.68, 35.66], [2.98, 4.8, 35.28], [-1.4, 7.27, 50.92], [2.84, 1.69, 50.77], [-2.89, 6.46, 50.77], [0.05, 1.53, 50.77], [1.4, 2.42, 49.93], [-0.0, 4.84, 49.65], [2.7, 3.18, 48.66], [0.09, 3.16, 48.66], [1.41, 0.91, 48.66], [-1.4, 7.27, 47.79], [1.4, 2.42, 47.32], [-2.69, 6.53, 46.5], [-0.12, 6.53, 46.5], [2.8, 1.47, 46.5], [4.2, 7.27, 45.68], [-1.4, 7.27, 45.17], [1.28, 0.73, 44.36], [-1.29, 5.59, 44.36], [-0.0, 3.36, 44.36], [1.4, 2.42, 43.54], [4.2, 2.42, 43.04], [0.12, 1.68, 42.22], [2.68, 1.68, 42.22], [1.4, 3.9, 42.22], [-1.4, 7.27, 41.4], [1.4, 2.42, 40.9], [4.08, 0.73, 40.08], [1.52, 0.73, 40.08], [-1.4, 5.79, 40.08], [4.2, 7.27, 39.3], [-1.4, 7.27, 38.76], [2.91, 1.68, 37.95], [-2.9, 6.51, 37.98], [0.01, 1.51, 37.98], [1.41, 2.4, 37.02], [4.2, 2.42, 36.68], [2.74, 3.15, 35.8], [-0.0, 3.18, 35.66], [1.33, 0.9, 35.94], [2.75, 0.17, 35.28]], "relaxed_positions_A": [[2.1, 1.21, 6.68], [-0.0, 2.43, 7.03], [0.0, 0.0, 9.13], [2.1, 1.21, 11.1], [0.0, 2.43, 11.82], [2.1, 1.21, 13.69], [0.0, 2.43, 14.41], [0.0, 0.0, 16.38], [2.1, 1.21, 18.35], [0.0, 2.43, 19.07], [2.1, 1.21, 20.94], [0.0, 2.43, 21.66], [0.0, 0.0, 23.63], [2.1, 1.21, 25.6], [0.0, 2.43, 26.32], [2.1, 1.21, 28.19], [-0.01, 2.41, 28.9], [4.2, 7.27, 30.98], [2.21, 1.02, 32.93], [0.92, 2.85, 33.87], [-0.0, 4.85, 6.68], [-2.1, 6.06, 7.03], [-2.1, 3.64, 9.13], [0.0, 4.85, 11.1], [-2.1, 6.07, 11.82], [0.0, 4.85, 13.69], [-2.1, 6.07, 14.41], [-2.1, 3.64, 16.38], [0.0, 4.85, 18.35], [-2.1, 6.07, 19.07], [0.0, 4.85, 20.94], [-2.1, 6.07, 21.66], [-2.1, 3.64, 23.63], [0.0, 4.85, 25.6], [-2.1, 6.07, 26.32], [0.0, 4.85, 28.19], [-2.1, 6.08, 28.9], [-2.12, 3.69, 30.84], [0.0, 4.87, 32.74], [-2.21, 5.04, 33.89], [6.3, 1.21, 6.68], [4.2, 2.43, 7.03], [4.2, 0.0, 9.13], [6.3, 1.21, 11.1], [4.2, 2.43, 11.82], [6.3, 1.21, 13.69], [4.2, 2.43, 14.41], [0.0, 7.28, 16.38], [6.3, 1.21, 18.35], [4.2, 2.43, 19.07], [6.3, 1.21, 20.94], [4.2, 2.43, 21.66], [0.0, 7.28, 23.63], [6.3, 1.21, 25.6], [4.2, 2.43, 26.32], [6.3, 1.21, 28.19], [4.21, 2.43, 28.89], [0.06, 7.27, 30.83], [6.4, 1.41, 32.93], [4.19, 2.42, 33.16], [4.2, 4.85, 6.68], [2.1, 6.06, 7.03], [2.1, 3.64, 9.13], [4.2, 4.85, 11.1], [2.1, 6.07, 11.82], [4.2, 4.85, 13.69], [2.1, 6.07, 14.41], [2.1, 3.64, 16.38], [4.2, 4.85, 18.35], [2.1, 6.07, 19.07], [4.2, 4.85, 20.94], [2.1, 6.07, 21.66], [2.1, 3.64, 23.63], [4.2, 4.85, 25.6], [2.1, 6.07, 26.32], [4.2, 4.85, 28.19], [2.12, 6.06, 28.9], [2.06, 3.59, 30.83], [3.96, 4.84, 32.93], [1.27, 6.66, 33.89], [7.0, 2.42, 50.92], [-1.36, 4.12, 50.77], [5.51, 1.61, 50.77], [4.25, 3.96, 50.77], [5.6, 4.85, 49.93], [4.2, 7.27, 49.65], [-1.5, 5.61, 48.66], [4.29, 5.59, 48.66], [5.61, 3.34, 48.66], [7.0, 2.42, 47.79], [5.6, 4.85, 47.32], [5.72, 1.68, 46.49], [-0.12, 1.68, 46.49], [-1.4, 3.9, 46.5], [4.2, 2.42, 45.68], [7.0, 2.42, 45.17], [5.48, 3.16, 44.36], [7.12, 0.73, 44.36], [4.2, 5.79, 44.36], [5.6, 4.84, 43.54], [-0.0, 4.85, 43.03], [4.32, 4.1, 42.22], [-1.52, 4.11, 42.22], [-2.8, 6.33, 42.22], [7.0, 2.42, 41.4], [5.6, 4.85, 40.89], [-0.12, 3.16, 40.08], [5.72, 3.16, 40.08], [7.0, 0.94, 40.08], [4.2, 2.42, 39.27], [7.0, 2.42, 38.76], [-1.29, 4.11, 37.87], [5.48, 1.67, 37.94], [4.21, 3.9, 37.94], [5.58, 4.85, 37.02], [-0.0, 4.85, 36.58], [-1.45, 5.67, 35.68], [4.33, 5.66, 35.92], [5.56, 3.32, 35.79], [6.89, 2.29, 35.28], [2.8, 4.85, 50.92], [2.84, 6.54, 50.77], [1.31, 4.03, 50.77], [0.05, 6.39, 50.77], [1.4, 7.27, 49.93], [4.2, 2.42, 49.65], [6.9, 0.75, 48.66], [4.29, 0.74, 48.66], [1.41, 5.77, 48.66], [2.8, 4.85, 47.79], [1.4, 7.27, 47.32], [1.52, 4.1, 46.49], [4.08, 4.11, 46.49], [2.8, 6.33, 46.5], [-0.0, 4.85, 45.68], [2.8, 4.85, 45.17], [1.28, 5.59, 44.36], [2.92, 3.16, 44.36], [4.2, 0.94, 44.36], [1.4, 7.27, 43.54], [4.2, 7.27, 43.03], [0.12, 6.53, 42.22], [2.68, 6.53, 42.22], [5.6, 1.48, 42.22], [2.8, 4.85, 41.4], [1.4, 7.27, 40.89], [4.08, 5.59, 40.08], [1.52, 5.59, 40.08], [2.8, 3.36, 40.08], [-0.0, 4.85, 39.24], [2.8, 4.84, 38.76], [2.89, 6.52, 37.97], [1.28, 4.1, 37.87], [0.01, 6.33, 37.87], [5.62, 0.0, 37.02], [4.2, 7.27, 36.73], [6.95, 0.69, 35.92], [4.3, 0.79, 35.79], [1.44, 5.69, 35.69], [2.97, 4.81, 35.28], [-1.4, 7.27, 50.92], [2.84, 1.69, 50.77], [-2.89, 6.46, 50.77], [0.05, 1.54, 50.77], [1.4, 2.42, 49.93], [-0.0, 4.85, 49.65], [2.7, 3.18, 48.66], [0.09, 3.16, 48.66], [1.41, 0.91, 48.66], [-1.4, 7.27, 47.79], [1.4, 2.42, 47.32], [-2.69, 6.53, 46.49], [-0.12, 6.53, 46.49], [2.8, 1.48, 46.5], [4.2, 7.27, 45.68], [-1.4, 7.27, 45.17], [1.28, 0.73, 44.36], [-1.29, 5.59, 44.36], [-0.0, 3.36, 44.36], [1.4, 2.42, 43.54], [4.2, 2.42, 43.03], [0.12, 1.68, 42.22], [2.68, 1.68, 42.22], [1.4, 3.9, 42.22], [-1.4, 7.27, 41.4], [1.4, 2.42, 40.89], [4.08, 0.73, 40.08], [1.52, 0.73, 40.08], [-1.4, 5.79, 40.08], [4.2, 7.27, 39.29], [-1.4, 7.27, 38.76], [2.91, 1.68, 37.94], [-2.9, 6.51, 37.97], [0.0, 1.51, 37.97], [1.4, 2.4, 37.01], [4.2, 2.42, 36.67], [2.74, 3.15, 35.79], [0.01, 3.18, 35.68], [1.33, 0.91, 35.92], [2.74, 0.16, 35.28]], "largest_force_eV_per_A": 0.075}, "run_times": ["structure search with the learned potential PET-MAD and D3 (200 atoms): 752 s on 16 vCPUs (AMD EPYC).", "r²SCAN+rVV10 potentials and edges of a bulk crystal in our DFT code, 2 runs (5 to 10 atoms): 5 to 8 s each on 16 vCPUs (AMD EPYC).", "HSE06 band edges of a bulk crystal in our DFT code, 2 runs (5 to 10 atoms): 7 to 20 s each on 16 vCPUs (AMD EPYC, Intel Xeon).", "r²SCAN+rVV10 relaxation of a slab in our DFT code, 3 runs (80 to 200 atoms): 55 to 394 s each on 16 vCPUs (Intel Xeon).", "r²SCAN+rVV10 single point of a slab in our DFT code, 3 runs (80 to 200 atoms): 135 to 604 s each on 16 vCPUs (Intel Xeon)."]}